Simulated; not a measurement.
{"formula": "Fr2OsO3", "space_group": "P6_3/mmc", "property": "effective masses", "method": {"name": "r²SCAN+rVV10 without spin–orbit coupling or phonons, as the bare bands' conductivity masses, averaged over each edge's carriers at 300 K", "program": "The DFT code and BoltzTraP2 26.3.1"}, "notes": ["A carrier's mass is the harmonic mean over directions.", "The distance to the next band is the least at one k-point, among the states within 0.1 eV of the edge.", "Spin–orbit coupling on its heavy atoms can change the masses markedly.", "The moments are held in their order, which a real crystal may have lost at 300 K. Another order, even of nearly the same energy, can halve or double a heavy mass.", "Values are capped at 50 mₑ. A heavier mass is only rough, and the interpolation's noise can make it far too light.", "Coordinates of k are in the reciprocal axes of the conventional cell.", "The remaining notes are on the crystal's structure and ground state.", "Nearly all the compounds of Fr from which the hull is built are copies of like elements' compounds, so a missing competing phase is likelier than usual.", "Without a U, the gap in r²SCAN+rVV10 of a compound with moments on an open d shell can be several times too narrow.", "With spin–orbit coupling a gap in r²SCAN+rVV10 is usually too narrow, so it needn't be nearer the real one than the gap without.", "The magnetic orders were compared without spin–orbit coupling, which is strong on Os, and can change which is lowest.", "r²SCAN+rVV10 can choose the wrong magnetic order, or give one to a crystal that really has none."], "caution": "Some of these results are doubtful; see the notes after them.", "values": {"electron_mass_mₑ": "over 50", "electron_masses_by_direction_mₑ": {"in the ab plane": "over 50", "along c": "over 50"}, "electron_density_of_states_mass_mₑ": 36, "effective_density_of_conduction_states_at_300_K_per_cm3": 5.3e+21, "conduction_bottom_at": "near k = (0.18, 0.18, 0.49)", "distance_to_the_next_conduction_band_of_its_spin_eV": 0.0, "hole_mass_mₑ": "over 50", "hole_masses_by_direction_mₑ": {"in the ab plane": "over 50", "along c": "over 50"}, "hole_density_of_states_mass_mₑ": 43, "effective_density_of_valence_states_at_300_K_per_cm3": 7.1e+21, "valence_top_at": "near k = (0.2, 0.2, 0)", "distance_to_the_next_valence_band_of_its_spin_eV": 0.0}, "structure": {"cell": {"a": 6.882, "c": 8.35}, "sites": [["Fr", "2a", 0, 0, 0], ["Fr", "2c", "1/3", "2/3", 0.25], ["Os", "2d", "1/3", "2/3", 0.75], ["O", "6h", 0.8158, 0.6316, 0.25]], "relaxed_in": "r²SCAN+rVV10", "starting_structure": "a guess, made by putting other elements into another crystal's structure, with its cell estimated from like compounds, by learned potentials and a fit to DFT's volumes"}, "ground_state": {"method": "r²SCAN+rVV10", "program": "dft", "energy_above_hull_meV_per_atom": 50, "magnetic_order": "antiferromagnetic"}, "notes_on_the_results": {"notes": ["Electrons, whose edge lies at a point near k = (0.18, 0.18, 0.49): 120 mₑ in the ab plane and 97 along c, with a harmonic mean of 110. Their density-of-states mass, with all bands and valleys, is 35.7 mₑ. At the edge's own wavevector, the next band of its spin lies 0.02 eV higher. Among the states within 0.1 eV of the edge, that vertical distance falls to zero.", "Holes, whose edge lies at a point near k = (0.2, 0.2, 0): 470 mₑ in the ab plane and 320 along c, with a harmonic mean of 410. Their density-of-states mass, with all bands and valleys, is 43.1 mₑ. At the edge's own wavevector, the next band of its spin lies 0.02 eV lower. Among the states within 0.1 eV of the edge, that vertical distance falls to zero.", "HSE06 puts the valence top at K, so the holes' masses may differ from these.", "The gap of these bands, 1.89 eV, is well under HSE06's, 3.18, so their edges may be other states than the real ones, or have other shapes."], "on_the_method": {"known_error": "We have no test on magnets or on bands as narrow as its electrons' and holes', whose masses depend strongly on the functional, and whose real carriers often hop as small polarons."}}, "run_times": {"this_property": ["r²SCAN+rVV10 single point with band energies, 5 runs (12 atoms, 180 k-points, spin-polarised): from 37 s (bands at 1 k-point) to 3.4 min (bands at 320 k-points) on 16 vCPUs (Intel Xeon), summing to 9.1 min.", "BoltzTraP2, band interpolation and Boltzmann transport (12 atoms, 8 bands, 21 irreducible k-points): 3 s on 4 vCPUs (AMD EPYC).", "Together these used 2.4 vCPU-hours."]}}